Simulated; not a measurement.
{"formula": "Ca2CmSbO6", "space_group": "Pc", "property": "effective masses", "method": {"name": "r²SCAN without spin–orbit coupling or phonons, as the bare bands' conductivity masses, averaged over each edge's carriers at 300 K", "program": "The DFT code and BoltzTraP2 26.3.1"}, "notes": ["A carrier's mass is the harmonic mean over directions.", "The distance to the next band is the least at one k-point, among the states within 0.1 eV of the edge.", "A density-of-states mass is that of one band with both spins which would hold as many carriers.", "The moments are held in their order, which a real crystal may have lost at 300 K. Another order, even of nearly the same energy, can halve or double a heavy mass.", "In reality an actinide's 5f bands are much changed by spin–orbit coupling and by correlation, which are left out, so the figures for any edge that is made of them are only a rough guide.", "Coordinates of k are in the reciprocal axes of the conventional cell.", "The remaining notes are on the crystal's structure and ground state.", "Nearly all the compounds of Cm from which the hull is built are copies of like elements' compounds, so a missing competing phase is likelier than usual.", "The gap in r²SCAN is typically 20 to 30% too narrow, by our tests.", "With spin–orbit coupling a gap in r²SCAN is usually too narrow, so it needn't be nearer the real one than the gap without.", "r²SCAN can choose the wrong magnetic order, or give one to a crystal that really has none."], "caution": "Some of these results are doubtful; see the notes after them.", "values": {"electron_mass_mₑ": 0.67, "electron_masses_by_direction_mₑ": {"at 24° from [101]": 0.65, "along b": 0.68, "at 12° from [10−1]": 0.69}, "electron_density_of_states_mass_mₑ": 0.42, "effective_density_of_conduction_states_at_300_K_per_cm3": 6.7e+18, "conduction_bottom_at": "Γ", "distance_to_the_next_conduction_band_of_its_spin_eV": 0.34, "distance_to_the_conduction_bottom_of_the_other_spin_eV": 0.07, "hole_mass_mₑ": 11, "hole_masses_by_direction_mₑ": {"at 16° from c": 11, "at 16° from the normal to the bc plane": 11, "along b": 12}, "hole_density_of_states_mass_mₑ": 5.7, "effective_density_of_valence_states_at_300_K_per_cm3": 3.5e+20, "valence_top_at": "zone-boundary point k = (0.5, 0, 0)", "distance_to_the_next_valence_band_of_its_spin_eV": 0.0, "distance_to_the_valence_top_of_the_other_spin_eV": 0.63}, "structure": {"cell": {"a": 5.604, "b": 5.873, "c": 9.849, "beta": 124.44}, "sites": [["Ca", "2a", 0, 0.1963, 0], ["Ca", "2a", 0.2313, 0.2462, 0.7479], ["Cm", "2a", 0.4589, 0.309, 0.4937], ["Sb", "2a", 0.7312, 0.2475, 0.247], ["O", "2a", 0.0779, 0.0717, 0.3045], ["O", "2a", 0.3923, 0.4305, 0.1942], ["O", "2a", 0.4946, 0.0374, 0.6771], ["O", "2a", 0.6198, 0.3042, 0.0186], ["O", "2a", 0.8355, 0.1931, 0.4757], ["O", "2a", 0.9812, 0.4734, 0.8197]], "relaxed_in": "r²SCAN", "starting_structure": "a guess, made by putting other elements into another crystal's structure, with its cell estimated from like compounds, by learned potentials and a fit to DFT's volumes"}, "ground_state": {"method": "r²SCAN", "program": "dft", "energy_above_hull_meV_per_atom": 0, "magnetic_order": "ferromagnetic", "kind_of_order_is_decided_in_this_method": false}, "notes_on_the_results": {"notes": ["The remaining notes are on the crystal's structure and ground state.", "The magnetic order is undecided, since the lowest states are too close to rank with confidence.", "The gap depends on the order: in r²SCAN and on the same k-points, another state, with opposed spins and no net moment, has a gap that is 0.12 eV wider."], "on_the_method": {"known_error": "We have no test on magnets or on bands as narrow as its holes', whose masses depend strongly on the functional, and whose real carriers often hop as small polarons."}}, "run_times": {"this_property": ["r²SCAN single point with band energies, 5 runs (20 atoms, 150 k-points, spin-polarised): from 1.7 min (bands at 139 k-points) to 5.2 min (bands at 290 k-points) on 16 vCPUs (Intel Xeon), summing to 17 min.", "BoltzTraP2, band interpolation and Boltzmann transport (20 atoms, 12 bands, 452 irreducible k-points): 9 s on 4 vCPUs (AMD EPYC).", "Together these used 4.6 vCPU-hours."]}}